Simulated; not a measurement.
{"reaction": "CuI + BCl3 → CuCl + BCl2I", "what": "Exchange of ligands in the gas: I on Cu changes places with Cl on the B of BCl3.", "about": "One reaction of two uncharged molecules in the gas. The first is a precursor for atomic layer or chemical vapour deposition, a fragment of one or the product of its earlier exchanges, and the other a co-reactant, etchant, by-product or radical that it may meet. Such reactions run where doses overlap, and are only analogues of those on a surface. The reaction was listed by rule, so the same pair may react faster in another way, and its molecules may never have been made. Each is taken as a monomer, though some, such as BH3 and many of Al's, dimerise. Formulas show which atoms are joined, and no multiple bonds.", "method": {"program": "PySCF 2.15.1, in Gaussian basis sets with density fitting. Elements beyond Kr have scalar-relativistic core potentials, and lighter ones no relativity.", "search": "The learned potential OrbMol-v2 searched each molecule's shapes, conformers and spins. It sought the path from random guesses with the bonds half made, and by drawing the free molecules together, and followed each saddle down on both sides. Isomers of one complex are taken to interconvert freely.", "structures": "The lowest few forms of each molecule and the lowest path's saddles were relaxed in ωB97X-D3(BJ), in def2-TZVP with def2-SVP on C and H. So were that path's intermediates, and the reactants' complex and the deepest one where the potential binds them by over 34 kJ/mol, in one whole spin. That functional also gave the harmonic vibrations (by finite differences), the dipoles, the Mayer bond orders and the Hirshfeld charges, whose free atoms are spherical, spin-restricted Hartree–Fock ones.", "energies": "Single points on those structures in def2-TZVPD, with no counterpoise correction. ωB97M-V is the main method, and each molecule has the spin that is lowest in it. Open shells are unrestricted, and so is a singlet saddle, pair's complex or molecule with a partly filled d shell, where ωB97X-D3(BJ) finds that lower. Those states were tested for stability only in that functional, from which the others start. The d⁰ molecules of Cr, Ru and Os were tested too, unless a doubt says otherwise, but are taken as open shells only where all four functionals prefer that by 8 kJ/mol or more, since exact exchange favours it. Other singlet molecules are restricted and untested. r²SCAN has no exact exchange, and usually puts barriers too low. Spin–orbit coupling is left out, but for the levels of free O, OH and halogen atoms, which are from separate first-order PBE0 runs in our DFT code.", "CCSD(T)": "On restricted Hartree–Fock orbitals with a frozen core, in def2-TZVPP, plus MP2's change on going to def2-QZVPP. It isn't extrapolated to a complete basis. Transition metals' outer s and p shells, and the d shells of Ga to Br and In to I, are correlated in these valence bases with no counterpoise correction, which overbinds their saddles and complexes (by up to 26 kJ/mol, or 39%, in a few tests in MP2).", "thermal_terms": "Ideal gases at 1 bar, of rigid rotors with unscaled harmonic vibrations, each in one conformer. The entropy of modes under about 100 cm⁻¹ is damped by Grimme's formula. All the methods share these terms.", "rates": "Transition-state theory from the free reactants over each saddle, with Eckart's tunnelling. That is in series with their meeting, as hard spheres 5 Å across, and with the products' parting, by detailed balance with such a meeting (or for a single product, with its falling apart at kT/h). They're forward rates, in the limit of high pressure, with any complex in a steady state. An error of 10 kJ/mol changes one eightfold at 300 °C. The shared entropies' error can be tenfold too, and isn't in the spread."}, "known_errors": ["Against measurements on small molecules, ωB97M-V missed three of our five marks. Its reaction enthalpies are off by 7 kJ/mol on average (8%) in 27 cases with no transition metal, which passed, and by 20 (24%) in 14 with one, which missed. Its 16 rates of abstraction are off threefold on average, which passed. Its 12 other rates are off twentyfold, and their changes between like cases by 106%, which missed. The worst are its only two of transition metals: Ti(NMe2)4 with NH3 is ten million times too slow, for no known reason, and Fe(CO)4 with H2, which changes spin, 20,000 times too fast. Its 20 activation energies are off by 7 kJ/mol (42%), which missed. In that order CCSD(T), which lacks that Ti case, is off by 6%, 16%, elevenfold, eightfold and 21%. Four more cases have no calculated rate. Nearly all the rates are of silanes and germanes, and none is of Mo, W, Ru, Rh or Ir, nor of an exchange between centres, a silylation, an addition to an oxo or a transfer of O.", "In 47 random cases with a rate, most of them small, a separate search from other random starts gave one over ten times higher in 1 (2%), by 300,000 times, and over ten times lower in 2.", "DFT refines only the potential's lowest saddle for a stage, unless that fails. "], "molecules": {"CuI": {"spin": "singlet", "reacting_bonds": ["Cu–I 2.37 Å, order 1.04"], "charges_e": ["Cu +0.36"], "dipole_D": 5.15, "symmetry_number": 1}, "BCl3": {"spin": "singlet", "reacting_bonds": ["B–Cl 1.74 Å, order 1.33"], "charges_e": ["B +0.16"], "dipole_D": 0.0, "symmetry_number": 6}, "CuCl": {"spin": "singlet", "reacting_bonds": ["Cu–Cl 2.08 Å, order 0.94"], "charges_e": ["Cu +0.42"], "dipole_D": 5.57, "symmetry_number": 1}, "BCl2I": {"spin": "singlet", "reacting_bonds": ["B–I 2.11 Å, order 1.32"], "charges_e": ["B +0.11"], "dipole_D": 0.08, "symmetry_number": 2}}, "reaction_enthalpy_at_298_K_kJ_mol": {"ωB97M-V": 71.4, "PW6B95-D3(BJ)": 73.0, "PBE0-D3(BJ)": 71.5, "r²SCAN-D4": 70.1, "CCSD(T)": 65.9, "range": "7.1 kJ/mol, 10% of their mean size", "signs": "agree"}, "of_which_zero_point_kJ_mol": -1.6, "reaction_entropy_at_298_K_J_mol_K": 10.9, "ωB97M-V_reaction_free_energy_at_1_bar_kJ_mol": {"100 °C": 67.3, "200 °C": 66.2, "300 °C": 65.1, "400 °C": 64.0}, "paths": [{"whole_spin": "singlet", "tries": 64, "path": "The lowest found. A lower one may exist.", "stages": [{"no_barrier": "On the potential the free reactants can fall together into an intermediate with both the old and the new bonds with no barrier. ωB97X-D3(BJ) single points at 18 places on that approach, from +0 to -51 kJ/mol over those molecules in their lowest spins, show none over 4 kJ/mol, though one between two of them wouldn't show, and that functional and basis tend to bind more than ωB97M-V does."}, {"no_barrier": "On the potential the free products can fall together into an intermediate with both the old and the new bonds with no barrier. ωB97X-D3(BJ) single points at 19 places on that approach, from +0 to -132 kJ/mol over those molecules in their lowest spins, show none over 4 kJ/mol, though one between two of them wouldn't show, and that functional and basis tend to bind more than ωB97M-V does."}], "lowest_complexes_found": [{"what": "the reactants' complex", "enthalpy_over_the_free_reactants_at_298_K_kJ_mol": {"ωB97M-V": -63.4, "PW6B95-D3(BJ)": -63.1, "PBE0-D3(BJ)": -67.2, "r²SCAN-D4": -83.7, "range": "20.6 kJ/mol, 30% of their mean size", "signs": "agree"}, "entropy_at_298_K_J_mol_K": -128.7, "parting": ["Cu–I 2.37 Å, order 1.06", "B–Cl 1.78 Å, order 1.13"], "forming": ["Cu–Cl 2.27 Å, order 0.43", "B–I 5.30 Å, order 0.00"], "charge_on_the_first_reactants_atoms_e": -0.21}, {"what": "an intermediate with both the old and the new bonds", "enthalpy_over_the_free_reactants_at_298_K_kJ_mol": {"ωB97M-V": -25.4, "PW6B95-D3(BJ)": -25.0, "PBE0-D3(BJ)": -32.8, "r²SCAN-D4": -29.7, "range": "7.8 kJ/mol, 28% of their mean size", "signs": "agree"}, "entropy_at_298_K_J_mol_K": -134.9, "parting": ["Cu–I 2.46 Å, order 0.70", "B–Cl 1.93 Å, order 0.86"], "forming": ["Cu–Cl 2.27 Å, order 0.49", "B–I 2.38 Å, order 0.75"], "charge_on_the_first_reactants_atoms_e": 0.3}]}], "rates": {"no_saddle": "The methods enter only by the reaction's free energy, so their agreement says nothing of the rate's error.", "°C": [100, 200, 300, 400], "log10_rate_constant_cm3_per_molecule_and_s": {"ωB97M-V": [-19.0, -16.8, -15.4, -14.4], "PW6B95-D3(BJ)": [-19.2, -17.0, -15.6, -14.5], "PBE0-D3(BJ)": [-19.0, -16.8, -15.4, -14.4], "r²SCAN-D4": [-18.8, -16.7, -15.3, -14.3], "CCSD(T)": [-18.2, -16.2, -14.9, -14.0], "range": [1.0, 0.8, 0.7, 0.5]}, "ωB97M-V_log10_chance_per_collision": [-9.4, -7.3, -5.9, -4.9], "ωB97M-V_limited_at_300_°C_by": "the products' parting, so this is only a ceiling, and the need to line up can make the real rate far lower"}, "run_times": ["search over shapes, conformers and spins, with the learned potential OrbMol-v2, 4 runs (2 to 4 atoms): 8 to 13 s each on 4 vCPUs (AMD EPYC).", "ωB97X-D3(BJ) relaxations and vibrations, and single points in four functionals, in PySCF, 2 runs (2 atoms): 22 to 67 s each on 16 vCPUs (AMD EPYC).", "ωB97X-D3(BJ) relaxations and vibrations, and single points in four functionals, in PySCF (4 atoms): 66 s on 4 vCPUs (AMD EPYC).", "ωB97X-D3(BJ) relaxations and vibrations, and single points in four functionals, in PySCF (4 atoms): 74 s on 8 vCPUs (AMD EPYC).", "search for a reaction's path, with the learned potential OrbMol-v2 (6 atoms): 135 s on 16 vCPUs (AMD EPYC).", "ωB97X-D3(BJ) single points along a path, in PySCF, 2 runs (6 atoms): 295 to 686 s each on 8 vCPUs (AMD EPYC).", "ωB97X-D3(BJ) relaxation of a complex, its vibrations, and single points in four functionals, in PySCF, 2 runs (6 atoms): 665 to 734 s each on 8 vCPUs (AMD EPYC).", "CCSD(T) in a triple-zeta basis, and MP2 in that and a quadruple-zeta one, in PySCF, 3 runs (2 to 4 atoms): 59 to 81 s each on 4 vCPUs (AMD EPYC).", "CCSD(T) in a triple-zeta basis, and MP2 in that and a quadruple-zeta one, in PySCF (4 atoms): 91 s on 8 vCPUs (AMD EPYC)."]}